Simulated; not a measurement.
{"series": "Adsorption of the monoaminosilanes on bare rutile SnO₂(110)", "what_changes": "the amino group", "about": "These values are gathered from the members' own records, and the series may have further members that aren't given here. A pair of members is compared in the methods that have both. The methods disagree on it if two put it in opposite orders, each by more than any stated margin, and it's otherwise too close to tell if one is within that margin. Signs are counted likewise. A percentage is null where the mean size is within the margin. Agreement between methods doesn't show that they're right.", "quantities": [{"quantity": "adsorption energy, in eV", "methods_and_checks": ["Plane-wave PAW DFT, with one adsorbate in a periodic slab's cell. A learned potential proposed the poses, r²SCAN+rVV10 relaxed the best, and the other functionals took its lowest structure, which they relaxed again on metals and left as it was elsewhere, so another form may be lower in them. Each value is for the lowest structure found in which the adsorbate stays whole, counted from the clean slab and the free adsorbate, and is negative for binding. A member that reacted in every start, or in effect in its lowest structure, is missing. Reactions weren't searched for and no barrier was calculated, so a member with no remark on a lower product may be only metastable too. Members can also differ in their cell, as each one's coverage shows, and unlike surfaces in their slab's thickness and in how fully they're ended."], "members": [{"member": "SiH3(NMe2)", "note": "0.8 per nm²; Si bonded to the surface's O at 1.77 Å; the search also met a lower product of a reaction, at -3.56 eV in r²SCAN+rVV10; that product may have a partly filled band, so its energy may depend more than usual on the coverage; its class is unchecked against measurements; its own record has a doubt", "r²SCAN+rVV10": -1.96, "rev-vdW-DF2": -1.69, "RPBE-D3": -1.36, "HSE06-D3": -1.88, "ωB97M-V": -1.83}, {"member": "SiH3(NiPr2)", "note": "0.8 per nm²; H bonded to the surface's Sn at 1.94 Å; the search also met a lower product of a reaction, at -3.82 eV in r²SCAN+rVV10; that product may have a partly filled band, so its energy may depend more than usual on the coverage; its class is unchecked against measurements; its own record has a doubt", "r²SCAN+rVV10": -1.51, "rev-vdW-DF2": -1.25, "RPBE-D3": -1.13, "HSE06-D3": -1.57, "ωB97M-V": -1.53}, {"member": "SiH3(NSi2H6)", "note": "0.8 per nm²; Si bonded to the surface's O at 1.74 Å; the search also met a lower product of a reaction, at -3.75 eV in r²SCAN+rVV10; that product may have a partly filled band, so its energy may depend more than usual on the coverage; its class is unchecked against measurements; its own record has a doubt", "r²SCAN+rVV10": -1.77, "rev-vdW-DF2": -1.34, "RPBE-D3": -0.94, "HSE06-D3": -1.97, "ωB97M-V": -1.86}], "agreement": {"margin": 0.05, "all methods": {"on_each_member's_sign": {"agree": 3, "disagree": 0}, "on_each_pair's_order": {"agree": 1, "disagree": 2}}, "rev-vdW-DF2 against r²SCAN+rVV10": {"on_each_member's_sign": {"agree": 3, "disagree": 0}, "on_each_pair's_order": {"agree": 3, "disagree": 0}, "mean_difference": 0.32, "mean_absolute_difference_as_percent_of_the_mean_size": 18.3, "mean_absolute_difference_in_changes_between_members_as_percent_of_their_mean_size": 37.8}, "RPBE-D3 against r²SCAN+rVV10": {"on_each_member's_sign": {"agree": 3, "disagree": 0}, "on_each_pair's_order": {"agree": 2, "disagree": 1}, "mean_difference": 0.603, "mean_absolute_difference_as_percent_of_the_mean_size": 34.5, "mean_absolute_difference_in_changes_between_members_as_percent_of_their_mean_size": 100.0}, "HSE06-D3 against r²SCAN+rVV10": {"on_each_member's_sign": {"agree": 3, "disagree": 0}, "on_each_pair's_order": {"agree": 2, "disagree": 1}, "mean_difference": -0.06, "mean_absolute_difference_as_percent_of_the_mean_size": 6.5, "mean_absolute_difference_in_changes_between_members_as_percent_of_their_mean_size": 62.2}, "ωB97M-V against r²SCAN+rVV10": {"on_each_member's_sign": {"agree": 3, "disagree": 0}, "on_each_pair's_order": {"agree": 2, "disagree": 0, "too_close_to_tell": 1}, "mean_difference": 0.00667, "mean_absolute_difference_as_percent_of_the_mean_size": 4.6, "mean_absolute_difference_in_changes_between_members_as_percent_of_their_mean_size": 48.9}}}]}